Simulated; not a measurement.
{"material": "amorphous As₅₄Te₄₆", "family": "chalcogenide glasses", "design": {"Ge": 0, "As": 54, "Sb": 0, "Si": 0, "Ga": 0, "chalcogens": {"Te": 100}}, "nominal_atomic_percent": {"As": 54, "Te": 46.0}, "method": "One small cell of this glass, which a learned potential quenched from the melt. r²SCAN-D3 in the DFT code relaxed the atoms without spin, in a cell whose volume the potential had set, and HSE06 was run on the result. A gap lies between a cell's highest filled and lowest empty levels at Γ. The gap without tail states leaves about four orbitals per hundred atoms out of each band. The formation energy is from the elements' crystals, with no correction. The quench is many orders of magnitude faster than any real melt's, and the glass has no hydrogen or pores, so a deposited film may be denser or lighter. This composition may crystallise or unmix when it is really melted. In tests r²SCAN-D3 lowered the potential's resting cells by 20 to 75 meV/atom, so the potential's structures are approximate.", "check_against_measurements": "None of these values has been checked against measurements.", "atoms_in_the_cell": {"As": 44, "Te": 37}, "shows_crystalline_order": false, "formation_energy_ev_per_atom": 0.121, "r2scan_gap_ev": 0.441, "r2scan_gap_without_tail_states_ev": 0.919, "hse06_gap_ev": 0.639, "hse06_gap_without_tail_states_ev": 1.227, "relaxation": {"converged": true, "steps": 12, "energy_change_ev": -1.994, "largest_force_left_ev_per_angstrom": 0.057}, "structure_from_the_learned_potential": {"cubic_cell_side_angstrom": 13.611, "positions_angstrom": {"As": [[11.129, 5.844, 11.471], [4.392, 6.484, 3.654], [2.041, 7.003, 4.244], [10.697, 9.76, 2.478], [8.65, 6.074, 11.749], [5.822, 3.37, 3.873], [5.864, 6.43, 6.767], [4.432, 8.183, 1.828], [5.843, 13.161, 9.88], [3.434, 13.595, 10.36], [6.64, 5.863, 9.066], [4.374, 3.398, 12.383], [11.461, 4.82, 5.873], [8.994, 5.149, 5.899], [0.309, 11.99, 1.947], [10.468, 13.428, 3.158], [5.431, 12.664, 7.474], [8.926, 9.911, 12.907], [11.188, 4.312, 13.372], [8.256, 7.645, 9.838], [6.262, 1.973, 9.469], [3.891, 0.934, 1.822], [3.679, 6.941, 7.815], [12.369, 4.039, 9.131], [10.9, 10.47, 6.308], [1.921, 12.25, 0.05], [8.895, 2.839, 1.651], [0.495, 7.58, 11.11], [3.079, 6.838, 0.194], [9.894, 11.835, 8.917], [7.728, 11.078, 1.202], [13.498, 4.677, 0.567], [3.879, 12.078, 1.613], [2.377, 8.39, 6.3], [9.12, 13.155, 1.015], [12.119, 7.856, 12.58], [11.434, 2.732, 7.238], [11.694, 2.029, 12.436], [12.112, 12.983, 8.999], [7.194, 1.085, 1.391], [3.972, 4.36, 2.414], [6.176, 10.208, 7.525], [13.251, 7.083, 1.113], [9.603, 2.073, 3.889]], "Te": [[9.175, 7.81, 6.203], [12.081, 10.807, 0.459], [5.698, 11.954, 13.34], [1.861, 3.608, 3.76], [1.994, 1.278, 0.006], [8.361, 7.494, 0.337], [11.721, 3.667, 3.543], [0.938, 4.903, 7.876], [12.671, 12.728, 6.432], [5.172, 3.91, 6.384], [0.001, 2.233, 10.619], [10.98, 7.078, 2.384], [11.123, 9.394, 10.033], [2.211, 9.213, 2.807], [9.809, 1.807, 10.628], [8.828, 4.534, 8.452], [2.512, 0.916, 4.056], [0.166, 1.775, 6.548], [2.851, 12.692, 7.969], [7.563, 4.914, 2.543], [2.285, 8.947, 12.435], [13.43, 10.886, 9.924], [3.679, 2.636, 9.8], [6.936, 9.508, 11.169], [1.153, 5.09, 11.892], [5.027, 5.959, 12.269], [8.748, 11.747, 5.351], [12.546, 9.828, 4.339], [7.681, 8.545, 3.978], [12.693, 0.735, 1.995], [6.593, 0.697, 3.927], [4.335, 9.153, 9.112], [9.262, 12.754, 11.337], [0.122, 7.509, 7.396], [5.332, 9.7, 5.085], [6.839, 2.526, 11.998], [8.731, 0.125, 7.29]]}}, "structure_relaxed_by_dft": {"cubic_cell_side_angstrom": 13.611, "positions_angstrom": {"As": [[11.148, 5.779, 11.587], [4.413, 6.598, 3.748], [2.05, 7.024, 4.377], [10.908, 9.46, 2.469], [8.728, 5.926, 12.048], [5.515, 3.24, 4.035], [5.912, 6.559, 7.053], [4.43, 8.362, 1.947], [5.669, 13.226, 9.875], [3.219, 0.134, 9.974], [6.698, 5.79, 9.289], [4.089, 3.716, 12.385], [11.253, 4.839, 5.883], [8.804, 5.092, 5.998], [0.334, 12.09, 1.907], [10.572, 13.245, 3.054], [5.659, 13.015, 7.376], [8.782, 9.646, 13.114], [11.527, 4.024, 13.283], [8.307, 7.547, 10.126], [6.315, 2.012, 9.752], [3.897, 1.055, 1.605], [3.788, 7.217, 8.174], [12.672, 4.301, 8.897], [10.86, 10.289, 6.357], [1.856, 12.317, 13.515], [8.762, 2.653, 1.81], [0.484, 7.983, 11.254], [3.189, 7.051, 0.263], [9.765, 11.737, 8.869], [7.53, 10.983, 1.235], [0.267, 4.605, 0.172], [3.803, 12.182, 1.484], [2.497, 8.408, 6.418], [9.041, 12.988, 1.01], [12.07, 7.797, 12.713], [11.44, 2.817, 7.337], [12.075, 1.911, 12.098], [11.99, 12.777, 9.164], [7.108, 0.822, 1.586], [4.016, 4.487, 2.478], [6.315, 10.554, 7.376], [13.467, 6.928, 0.962], [9.622, 1.809, 3.933]], "Te": [[9.194, 7.891, 6.179], [12.3, 10.577, 0.508], [5.632, 11.911, 13.24], [1.702, 3.719, 3.495], [2.02, 1.345, 13.386], [8.149, 7.333, 0.567], [11.534, 3.621, 3.605], [1.025, 4.895, 7.273], [12.674, 12.696, 6.657], [4.966, 4.141, 6.501], [0.121, 2.218, 10.085], [11.348, 6.778, 2.467], [10.995, 8.925, 9.685], [2.137, 9.25, 2.954], [9.717, 1.644, 10.833], [8.838, 4.475, 8.522], [2.534, 1.095, 3.854], [13.575, 1.776, 6.289], [2.926, 12.975, 7.535], [7.45, 4.638, 2.935], [2.492, 9.17, 12.523], [13.305, 10.474, 9.616], [3.705, 2.893, 9.801], [6.864, 9.424, 11.273], [1.219, 5.464, 11.459], [5.157, 6.096, 12.405], [8.692, 11.737, 5.322], [12.538, 9.91, 4.426], [7.698, 8.826, 4.044], [12.616, 0.738, 1.803], [6.54, 13.596, 3.993], [4.385, 9.627, 9.004], [9.205, 12.592, 11.327], [0.307, 7.605, 7.631], [5.255, 9.81, 5.099], [6.506, 2.63, 12.289], [8.839, 0.14, 7.296]]}}, "run_times": ["a learned potential's quench at 0.5 K/ps in LAMMPS, 4 melts to a run, 4 runs (400 atoms): 6,303 to 6,362 s each on 4 vCPUs (AMD EPYC).", "a learned potential's quench of 6 small cells in LAMMPS (81 atoms): 248 s on 4 vCPUs (AMD EPYC).", "r²SCAN-D3 relaxation, 6 runs (78 to 81 atoms): 66 to 939 s each on 16 vCPUs (AMD EPYC, Intel Xeon).", "r²SCAN-D3 single point, 6 runs (78 to 81 atoms): 9 to 14 s each on 16 vCPUs (AMD EPYC).", "HSE06 single point, 6 runs (78 to 81 atoms): 25 to 105 s each on 16 vCPUs (AMD EPYC, Intel Xeon)."]}